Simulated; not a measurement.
{"series": "Pairs of Ca on a site of Ga with a defect on a site of Ga in wurtzite GaN, at the charge 0", "what_changes": "the partner", "about": "These values are gathered from the members' own records, and the series may have further members that aren't given here. A pair of members is compared in the methods that have both. The methods disagree on it if two put it in opposite orders, each by more than any stated margin, and it's otherwise too close to tell if one is within that margin. Signs are counted likewise. A percentage is null where the mean size is within the margin. Agreement between methods doesn't show that they're right.", "quantities": [{"quantity": "the relaxation volume, in Å³", "methods_and_checks": ["Plane-wave PAW DFT, from supercells' stresses, with each method on its own lattice. Against measurements, and as a share of their mean size, HSE06 missed the volumes of 12 dopants in Si, Ge, GaAs and diamond by 20% on average, the pressure shifts of 16 levels in Si, Ge, GaAs and InP by 19%, and the traceless dipoles of 6 defects in Si and diamond by 26%, with every clear sign right. Most of those levels' shifts are largely the band's own. No other host was checked, and so no oxide or nitride."], "members": [{"member": "B on a site of Ga", "HSE06": 5.0, "DD-r²SCAN": 5.2, "r²SCAN": 4.7}, {"member": "Be on a site of Ga", "HSE06": 4.2, "DD-r²SCAN": 4.2, "r²SCAN": 4.1}, {"member": "Cd on a site of Ga", "HSE06": 19.8, "DD-r²SCAN": 19.8, "HSEsol": 18.8}, {"member": "Fe on a site of Ga", "HSE06": 10.5, "DD-r²SCAN": 10.9, "r²SCAN": 10.1, "HSEsol": 9.9}, {"member": "Ge on a site of Ga", "HSE06": 9.7, "DD-r²SCAN": 9.7, "r²SCAN": 9.9, "HSEsol": 9.4}, {"member": "Mg on a site of Ga", "HSE06": 14.3, "DD-r²SCAN": 14.3, "r²SCAN": 13.5}, {"member": "Mn on a site of Ga", "HSE06": 9.8, "DD-r²SCAN": 10.0, "r²SCAN": 9.8}, {"member": "Si on a site of Ga", "HSE06": 5.2, "DD-r²SCAN": 5.4, "r²SCAN": 5.4, "HSEsol": 5.2}, {"member": "Sn on a site of Ga", "HSE06": 17.2, "DD-r²SCAN": 17.1, "r²SCAN": 17.5, "HSEsol": 16.7}], "agreement": {"margin": 0.7, "all methods": {"on_each_member's_sign": {"agree": 9, "disagree": 0}, "on_each_pair's_order": {"agree": 31, "disagree": 0, "too_close_to_tell": 5}}, "DD-r²SCAN against HSE06": {"on_each_member's_sign": {"agree": 9, "disagree": 0}, "on_each_pair's_order": {"agree": 33, "disagree": 0, "too_close_to_tell": 3}, "mean_difference": 0.1, "mean_absolute_difference_as_percent_of_the_mean_size": 1.1, "mean_absolute_difference_in_changes_between_members_as_percent_of_their_mean_size": 2.7}, "r²SCAN against HSE06": {"on_each_member's_sign": {"agree": 8, "disagree": 0}, "on_each_pair's_order": {"agree": 23, "disagree": 0, "too_close_to_tell": 5}, "mean_difference": -0.112, "mean_absolute_difference_as_percent_of_the_mean_size": 3.0, "mean_absolute_difference_in_changes_between_members_as_percent_of_their_mean_size": 8.0}, "HSEsol against HSE06": {"on_each_member's_sign": {"agree": 5, "disagree": 0}, "on_each_pair's_order": {"agree": 9, "disagree": 0, "too_close_to_tell": 1}, "mean_difference": -0.48, "mean_absolute_difference_as_percent_of_the_mean_size": 3.8, "mean_absolute_difference_in_changes_between_members_as_percent_of_their_mean_size": 6.3}}}]}